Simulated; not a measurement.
{"property": "local vibrational modes of a defect", "host": "β-Si₃N₄", "formula": "Si3N4", "defect": "Hf on a site of Si paired with Mg on a site of Si", "symbol": "Hf_Si–Mg_Si", "charge": "-1", "space_group_of_the_host": "P6_3/m", "series": ["Local modes of Mg on a site of Si paired with another defect, in β-Si₃N₄", "Local modes of Hf_Si–Mg_Si in β-Si₃N₄, by charge", "Local modes of Hf_Si–Mg_Si(-1) across hosts"], "method": "Every value is calculated by DFT, and not measured, in the plane-wave PAW program VASP 6.6.1, and is in the meta-GGA r²SCAN unless it's under another method's name. The cell has 84 sites, on the lattice of r²SCAN in our DFT code, with one mean-value k-point, a cutoff of 500 eV and the PAW files Hf_sv_GW, Mg, N_GW_new and Si. Its charge has a uniform background, and its forces no correction for that. Each run began with a rough one in PBEsol, from neutral atoms, whose mismatch in charge can set off a BRMIX warning there. The form and spin that it starts from were the lowest at this charge in HSE06, in a search of many sites, shapes and spins in our DFT code, on an earlier build, in which this charge is stable for some Fermi levels. That leaves out states whose carrier spreads into the host's bands. Such a search misses a lower form in about 4% of cases. r²SCAN relaxed that start, and moved the light atom (Mg#1) by ±0.02 Å along three axes. The other force constants began as the perfect supercell's in r²SCAN, with guessed springs for new bonds. Those that a local mode needs were then calculated, by further moves along it, until at least 95% of it lay along calculated moves. That analysis is by our own code. To compare methods, the screened hybrid HSE06 and the GGAs PBEsol and RPBE were each set to relax the defect in that cell, and to move it there along the highest of those modes, up to three (only the highest of a degenerate set), allowing for a small change in their shape. As a check, r²SCAN did the same in a larger cell, of 168 sites. All keep that one lattice. Each method's own would change its values. There is no dispersion term, spin–orbit coupling, temperature or zero-point expansion of the lattice.", "lab_check": "For modes of heavier atoms, r²SCAN passed a check against 45 measured lines in semiconductors, with none in an oxide. It found no mode for one. Its harmonic values of the rest were 2.0% off on average and 9% at worst, and its changes between defects in one host were 8% off, with the right sign in 269 of the 270 that were over 3%. HSE06 was about 2% off, and PBEsol and RPBE 3 to 4% too low. Over both H and heavier atoms, 45 isotope shifts were 4.6% off. Most of the measured lines were read in abstracts, reviews and tables, and no mode in a gap of the host's bands was among them.", "known_error": "In 95 defects in oxides, nitrides and other crystals with wide gaps, a cell of about twice this size changed local modes by 0.5% on average and 2.6% at most, but for one that relaxed otherwise. A 2×2×2 k-mesh changed those of about 120 defects by 0.2% on average and 3% at most. Harder PAW files at 950 eV changed 115 defects' modes by 0.5% on average and 7% at most. Moving every atom changed three defects' by at most 0.2%. A mode near a band's edge can count as local in one cell and not in another, and one can be missed if it's weakly localised, above all in a gap, or if it lies mostly on a displaced neighbour. Under 1,000 cm⁻¹ HSE06's values, which come from its forces, are now and then rough. ", "definitions": "A local mode here lies outside the perfect crystal's phonon bands (over 1% above their top, or in a gap and 2.5% clear of them), and has at least 30% of its kinetic energy on the light atoms and their neighbours. The defect's other atoms may have modes of their own, which are given apart, and only where they were calculated and lie over 2% above the bands. The point group is that of the atoms within about 3 Å of the defect, to 0.05 Å. Modes that it makes degenerate are given as one, at their mean, since the cell's shape and its k-points can split them, and can lower the point group too. Wavenumbers are harmonic unless they're called anharmonic, and are for each element's commonest isotope. Whether a mode shows in infrared absorption or Raman scattering isn't calculated. A light atom's force constants and own wavenumbers are with every other atom held, along its three principal axes, and aren't lines of a spectrum. Its quartiles are those of the wavenumbers among which its kinetic energy along that axis is shared once all atoms move. Inside the host's bands these are rough, since they rest mostly on the perfect crystal's force constants, and are no sharp lines. A small v is a vacancy.", "structure_in_r²SCAN": {"shape": "One Hf lies on a 4-fold site of Si, with 5 N at 1.97 to 2.67 Å. One Mg lies on a 4-fold site of Si, with 4 N at 1.90 to 1.99 Å. Those two atoms are 3.09 Å apart.", "point_group": "C1, but within 0.15 Å of Cs", "atoms_Å": {"Mg#1": "0.000 0.000 0.000", "N#2": "0.713 -0.523 -1.677", "N#3": "0.692 -0.576 1.671", "N#4": "-0.721 1.821 -0.002", "N#5": "-1.739 -0.975 -0.010", "Hf#6": "-3.046 0.503 -0.004"}, "largest_force_left_eV/Å": 0.008}, "electrons_in_r²SCAN": {"net_spin_μB": 1, "moments_in_the_atoms'_spheres_μB": {"N#5": 0.49}, "least_gap_within_one_spin_at_the_k_point_eV": 0.83, "energies_of_other_net_spins_above_it_unrelaxed_eV": {"3 μB": 4.68}}, "top_of_the_host's_phonon_bands_in_r²SCAN": "1121 cm⁻¹, from the force constants of a perfect cell of 168 sites. Those lack the long-range field of the longest longitudinal optical waves, which may lie higher, or in a gap. Without that field a gap among the optical bands can also close, and a mode in it then isn't listed.", "local_modes": [{"r²SCAN_wavenumber_cm⁻¹": 1219, "degeneracy": 1, "lies": "9% above the host's phonon bands", "motion": "It's mostly a motion of other atoms, with under a tenth of its kinetic energy on Mg#1.", "shares_of_its_kinetic_energy": {"N#2": 0.47, "N#3": 0.28}, "moves_for_a_longest_of_1": {"N#2": "0.79 -0.40 0.46", "N#3": "0.61 -0.30 -0.35"}, "by_method_cm⁻¹": {"r²SCAN": 1219, "HSE06": 1228, "PBEsol": 1195, "RPBE": 1209, "r²SCAN in the larger cell": 1211}, "methods'_range_as_%_of_their_mean": 2.7}, {"r²SCAN_wavenumber_cm⁻¹": 1199, "degeneracy": 1, "lies": "7% above the host's phonon bands", "motion": "It's mostly a motion of other atoms, with under a tenth of its kinetic energy on Mg#1.", "shares_of_its_kinetic_energy": {"N#3": 0.47, "N#2": 0.28}, "moves_for_a_longest_of_1": {"N#2": "0.62 -0.31 0.35", "N#3": "-0.80 0.40 0.45", "N#4": "0.00 0.01 0.11"}, "by_method_cm⁻¹": {"r²SCAN": 1199, "HSE06": 1207, "PBEsol": 1178, "RPBE": 1190, "r²SCAN in the larger cell": 1187}, "methods'_range_as_%_of_their_mean": 2.4}], "light_atoms_in_r²SCAN": [{"atom": "Mg#1", "neighbours_Å": {"N#2": 1.896, "N#3": 1.898, "N#4": 1.958, "N#5": 1.994}, "principal_axes": [{"axis": "-0.01 -0.02 1.00", "force_constant_eV/Å²": 26.2, "own_wavenumber_cm⁻¹": 545, "quartiles_cm⁻¹": [300, 470, 660]}, {"axis": "-0.69 0.72 0.01", "force_constant_eV/Å²": 20.0, "own_wavenumber_cm⁻¹": 476, "quartiles_cm⁻¹": [280, 390, 600]}, {"axis": "0.72 0.69 0.02", "force_constant_eV/Å²": 10.6, "own_wavenumber_cm⁻¹": 347, "quartiles_cm⁻¹": [170, 260, 380]}]}], "bonds_by_method_Å": {"mean from Mg#1 to N#2, N#3 and N#4": {"r²SCAN": 1.917, "HSE06": 1.92, "PBEsol": 1.921, "RPBE": 1.918, "r²SCAN in the larger cell": 1.923}}, "host_crystal": {"primitive_cell_Å": ["0.0000 0.0000 -2.9061", "3.8027 -6.5865 0.0000", "-7.6055 0.0000 0.0000"], "supercell_matrices": {"84 sites": [[2, 1, 0], [2, -1, -1], [-2, 0, -1]]}}, "run_times": ["r²SCAN relaxation, force constants and local modes, in VASP, in the small cell (84 atoms): 7,417 s on 16 vCPUs (AMD EPYC).", "HSE06 relaxation and displacements, in VASP, in the small cell (84 atoms): 1,220 s on 32 vCPUs (AMD EPYC).", "PBEsol relaxation and displacements, in VASP, in the small cell (84 atoms): 666 s on 16 vCPUs (AMD EPYC).", "RPBE relaxation and displacements, in VASP, in the small cell (84 atoms): 546 s on 16 vCPUs (Intel Xeon).", "r²SCAN relaxation and displacements, in VASP, in the main cell (168 atoms): 2,294 s on 32 vCPUs (AMD EPYC).", "r²SCAN single point at another spin, in VASP, in the small cell (84 atoms): 140 s on 16 vCPUs (AMD EPYC)."]}